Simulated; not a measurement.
{"reaction": "SiH2I2 + H2O2 → SiHI2OOH + H2", "what": "Protolysis in the gas: the OOH of H2O2 takes the place of H on Si, and that leaves with its H.", "about": "One reaction of two uncharged molecules in the gas. The first is a precursor for atomic layer or chemical vapour deposition, a fragment of one or the product of its earlier exchanges, and the other a co-reactant, etchant, by-product or radical that it may meet. Such reactions run where doses overlap, and are only analogues of those on a surface. The reaction was listed by rule, so the same pair may react faster in another way, and its molecules may never have been made. Each is taken as a monomer, though some, such as BH3 and many of Al's, dimerise. Formulas show which atoms are joined, and no multiple bonds.", "method": {"program": "PySCF 2.15.1, in Gaussian basis sets with density fitting. Elements beyond Kr have scalar-relativistic core potentials, and lighter ones no relativity.", "search": "The learned potential OrbMol-v2 searched each molecule's shapes, conformers and spins. It sought the path from random guesses with the bonds half made, and by drawing the free molecules together, and followed each saddle down on both sides. Isomers of one complex are taken to interconvert freely.", "structures": "The lowest few forms of each molecule and the lowest path's saddles were relaxed in ωB97X-D3(BJ), in def2-TZVP with def2-SVP on C and H. So were that path's intermediates, and the reactants' complex and the deepest one where the potential binds them by over 34 kJ/mol, in one whole spin. That functional also gave the harmonic vibrations (by finite differences), the dipoles, the Mayer bond orders and the Hirshfeld charges, whose free atoms are spherical, spin-restricted Hartree–Fock ones.", "energies": "Single points on those structures in def2-TZVPD, with no counterpoise correction. ωB97M-V is the main method, and each molecule has the spin that is lowest in it. Open shells are unrestricted, and so is a singlet saddle, pair's complex or molecule with a partly filled d shell, where ωB97X-D3(BJ) finds that lower. Those states were tested for stability only in that functional, from which the others start. The d⁰ molecules of Cr, Ru and Os were tested too, unless a doubt says otherwise, but are taken as open shells only where all four functionals prefer that by 8 kJ/mol or more, since exact exchange favours it. Other singlet molecules are restricted and untested. r²SCAN has no exact exchange, and usually puts barriers too low. Spin–orbit coupling is left out, but for the levels of free O, OH and halogen atoms, which are from separate first-order PBE0 runs in our DFT code.", "CCSD(T)": "On restricted Hartree–Fock orbitals with a frozen core, in def2-TZVPP, plus MP2's change on going to def2-QZVPP. It isn't extrapolated to a complete basis. Transition metals' outer s and p shells, and the d shells of Ga to Br and In to I, are correlated in these valence bases with no counterpoise correction, which overbinds their saddles and complexes (by up to 26 kJ/mol, or 39%, in a few tests in MP2).", "thermal_terms": "Ideal gases at 1 bar, of rigid rotors with unscaled harmonic vibrations, each in one conformer. The entropy of modes under about 100 cm⁻¹ is damped by Grimme's formula. All the methods share these terms.", "rates": "Transition-state theory from the free reactants over each saddle, with Eckart's tunnelling. That is in series with their meeting, as hard spheres 5 Å across, and with the products' parting, by detailed balance with such a meeting (or for a single product, with its falling apart at kT/h). They're forward rates, in the limit of high pressure, with any complex in a steady state. An error of 10 kJ/mol changes one eightfold at 300 °C. The shared entropies' error can be tenfold too, and isn't in the spread."}, "known_errors": ["Against measurements on small molecules, ωB97M-V missed three of our five marks. Its reaction enthalpies are off by 7 kJ/mol on average (8%) in 27 cases with no transition metal, which passed, and by 20 (24%) in 14 with one, which missed. Its 16 rates of abstraction are off threefold on average, which passed. Its 12 other rates are off twentyfold, and their changes between like cases by 106%, which missed. The worst are its only two of transition metals: Ti(NMe2)4 with NH3 is ten million times too slow, for no known reason, and Fe(CO)4 with H2, which changes spin, 20,000 times too fast. Its 20 activation energies are off by 7 kJ/mol (42%), which missed. In that order CCSD(T), which lacks that Ti case, is off by 6%, 16%, elevenfold, eightfold and 21%. Four more cases have no calculated rate. Nearly all the rates are of silanes and germanes, and none is of Mo, W, Ru, Rh or Ir, nor of an exchange between centres, a silylation, an addition to an oxo or a transfer of O.", "In 47 random cases with a rate, most of them small, a separate search from other random starts gave one over ten times higher in 1 (2%), by 300,000 times, and over ten times lower in 2.", "DFT refines only the potential's lowest saddle for a stage, unless that fails. "], "molecules": {"SiH2I2": {"spin": "singlet", "reacting_bonds": ["Si–H 1.48 Å, order 0.94"], "charges_e": ["Si +0.24"], "dipole_D": 0.84, "symmetry_number": 2}, "H2O2": {"spin": "singlet", "reacting_bonds": ["H–O 0.97 Å, order 0.98"], "dipole_D": 1.85, "symmetry_number": 2}, "SiHI2OOH": {"spin": "singlet", "reacting_bonds": ["Si–O 1.67 Å, order 1.11; summed over that group's 2 donor atoms, 1.23"], "charges_e": ["Si +0.30"], "dipole_D": 1.08, "symmetry_number": 1}, "H2": {"spin": "singlet", "reacting_bonds": ["H–H 0.76 Å, order 1.00"], "dipole_D": 0.0, "symmetry_number": 2}}, "reaction_enthalpy_at_298_K_kJ_mol": {"ωB97M-V": -79.6, "PW6B95-D3(BJ)": -77.9, "PBE0-D3(BJ)": -70.5, "r²SCAN-D4": -87.2, "CCSD(T)": -80.1, "range": "16.7 kJ/mol, 21% of their mean size", "signs": "agree"}, "of_which_zero_point_kJ_mol": -17.5, "reaction_entropy_at_298_K_J_mol_K": -36.9, "ωB97M-V_reaction_free_energy_at_1_bar_kJ_mol": {"100 °C": -65.7, "200 °C": -62.3, "300 °C": -59.2, "400 °C": -56.4}, "paths": [{"whole_spin": "singlet", "tries": 264, "path": "The lowest found. A lower one may exist.", "stages": [{"saddle_between": "the reactants' complex and the products' complex, by descents in DFT", "imaginary_mode_cm-1": "1351i", "enthalpy_over_the_free_reactants_at_298_K_kJ_mol": {"ωB97M-V": 132.8, "PW6B95-D3(BJ)": 129.4, "PBE0-D3(BJ)": 120.9, "r²SCAN-D4": 110.0, "CCSD(T)": 138.9, "range": "28.9 kJ/mol, 23% of their mean size", "signs": "agree"}, "of_which_zero_point_kJ_mol": -6.9, "entropy_at_298_K_J_mol_K": -160.6, "parting": ["Si–H 1.71 Å, order 0.55", "H–O 1.15 Å, order 0.49"], "forming": ["Si–O 1.83 Å, order 0.73; summed over that group's 2 donor atoms, 0.80", "H–H 1.11 Å, order 0.35"], "other_bonds_between_the_two": ["Si–H 1.90 Å, order 0.16"], "charge_on_the_first_reactants_atoms_e": -0.07, "structure_Å": "I 0.00 0.00 0.00; Si -2.21 0.29 -0.93; H -2.37 0.03 -2.37; H -2.56 -1.34 -0.56; I -2.32 2.79 -0.94; O -3.79 0.18 0.00; H -3.55 -0.91 -0.28; O -4.96 0.87 -0.44; H -4.62 1.79 -0.46"}]}], "rates": {"°C": [100, 200, 300, 400], "log10_rate_constant_cm3_per_molecule_and_s": {"ωB97M-V": [-32.8, -29.0, -26.4, -24.6], "PW6B95-D3(BJ)": [-32.3, -28.6, -26.1, -24.3], "PBE0-D3(BJ)": [-31.1, -27.7, -25.3, -23.6], "r²SCAN-D4": [-29.6, -26.5, -24.3, -22.8], "CCSD(T)": [-33.6, -29.7, -27.0, -25.0], "range": [4.0, 3.2, 2.7, 2.2]}, "ωB97M-V_log10_chance_per_collision": [-23.4, -19.6, -17.1, -15.3], "ωB97M-V_limited_at_300_°C_by": "a saddle", "ωB97M-V_tunnelling_factor_at_the_highest_saddle": [4.4, 2.3, 1.7, 1.5]}, "run_times": ["search over shapes, conformers and spins, with the learned potential OrbMol-v2, 4 runs (2 to 7 atoms): 12 to 15 s each on 4 vCPUs (AMD EPYC, Intel Xeon).", "ωB97X-D3(BJ) relaxations and vibrations, and single points in four functionals, in PySCF, 3 runs (2 to 5 atoms): 8 to 118 s each on 4 vCPUs (AMD EPYC).", "ωB97X-D3(BJ) relaxations and vibrations, and single points in four functionals, in PySCF (7 atoms): 384 s on 8 vCPUs (AMD EPYC).", "search for a reaction's path, with the learned potential OrbMol-v2, 2 runs (9 atoms): 184 to 355 s each on 16 vCPUs (AMD EPYC).", "ωB97X-D3(BJ) saddle search and vibrations, and single points in four functionals, in PySCF (9 atoms): 948 s on 8 vCPUs (Intel Xeon).", "CCSD(T) in a triple-zeta basis, and MP2 in that and a quadruple-zeta one, in PySCF, 2 runs (7 to 9 atoms): 608 to 1,047 s each on 16 vCPUs (AMD EPYC, Intel Xeon).", "CCSD(T) in a triple-zeta basis, and MP2 in that and a quadruple-zeta one, in PySCF (5 atoms): 122 s on 8 vCPUs (AMD EPYC).", "CCSD(T) in a triple-zeta basis, and MP2 in that and a quadruple-zeta one, in PySCF, 2 runs (2 to 4 atoms): 4 to 10 s each on 4 vCPUs (AMD EPYC)."]}